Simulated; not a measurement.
{"film": "amorphous In–Ga–Zn oxide (In:Ga:Zn = 1:1:2)", "defect": "one F in place of an O", "series": "F atoms in place of O in amorphous In–Ga–Zn oxide (In:Ga:Zn = 1:1:2), from site to site", "method": "Plane-wave PAW DFT in our DFT code, at the one k-point (¼, ¼, ¼) and at the film's own fixed lattice. r²SCAN found the structures, with the middle of a smooth cutoff at 330 eV in the searches and then at 540 eV. HSE06, DD-PBE0 and HISS are single points at those structures, at 510 eV. DD-PBE0 has 1/ε∞ = 0.28 of exact exchange, by the film's calculated ε∞, and HISS is a double range-separated hybrid. An even number of electrons was relaxed without spin, and then tested for a lower magnetic state in r²SCAN, but not in the hybrids. \"HSE06, relaxed\" is no single point, but has each structure converged again in HSE06. At each charge DFT relaxed starting structures about the site. Where a first round of those gave a form of the wanted sort, with an even number of electrons, a learned potential proposed more. The lowest form of that sort was taken, which needn't be the lowest in the cell. Where hops were searched, it then settled, step by step, into any lower minimum that it reaches with its charge kept, either over less than 0.2 eV or, if that minimum is no hop away, by a way no higher than its lowest hop. The film wasn't annealed about it. At +1 it's the ion F⁻ at the chosen O's site, or within 2.5 Å of it. At −1, r²SCAN searched for a form that traps two further electrons on metals, of which one lies within 4.2 Å of that site or of the ion. Where there is none, or the level (+1/−1) lies over the conduction edge, it's a shallow donor as far as this search shows, and any such trap is at most metastable. Its starts had the ion at or beside its site, so that form and level are for an ion that has had no time to diffuse away. Parting into a neutral vacancy and a distant ion is often lower, and is estimated apart, where both were calculated. That adds the vacancy's formation energy to that of the added ion that is its cell's lowest in r²SCAN, with no interaction or barrier. Charge 0 wasn't searched, since all three traps of one electron that we tested gave it to the band in a larger cell. A hop moves the defect by over 1.5 Å, or changes which anions are bonded to each other. It keeps its charge all the way, and in r²SCAN has a barrier back of at least 0.15 eV. Ways on which the charge leaves for a band weren't aimed at, and don't count. A move of under 2.5 Å counts only if the ion both loses a metal and gains one. Changing places with an O was hardly searched. A hop may only cross the void that it's in, and leaving that can take several times as much, so the lowest doesn't show how mobile it is. Its hops were aimed at places between the film's atoms. Most leave its own site vacant, though an O may move in. Those by way of a second vacancy, which may be far lower, weren't searched. A hop's barrier is r²SCAN's highest saddle over the start, with no zero-point energy or correction for images. Where it has several, those within 0.1 eV of that one were tested too, and some lower ones, as where its prefactor is large. Its rate adds the waiting time over any of them that lengthens the wait by a quarter or more in some method. An untested one may still be the slowest. A rate is along that one way, and counts no time in any minimum but the start. A hop's end may fall further. A single hop may be undone, so these aren't the activation energies of diffusion. Climbing-image nudged elastic bands (NEBs) ran towards the likeliest neighbouring minima. A saddle was sought at each hump, and any that converged was relaxed down both sides, until saddles, or NEBs with no hump, joined the two ends, or a few rounds had run. The lowest hops found are given, with each sort of end in turn. Rates are from harmonic transition-state theory with quantum modes and no thermal expansion, times Skodje and Truhlar's tunnelling factor for a parabolic barrier. A prefactor is one saddle's rate divided by exp(−barrier/kT), so it includes the zero-point energy, which the barrier leaves out. Every method's rate has r²SCAN's prefactor, in which any other mode within 15 cm⁻¹ of zero counts as 15. The modes are the whole cell's, at the lower cutoff. Structures and charges are r²SCAN's. A way that was still unjoined after a few rounds of NEBs was dropped, unless those put it under every joined hop, in which case more were run. In, Ga and Zn count as bonded to O, F or N within 2.65, 2.35 and 2.5 Å, and to Cl within 0.35 more. Two anions are bonded within 2.1 Å, or 2.3 with Cl. A metal's count of O leaves out an added O₂. Its bond to O is broken or made if it passes that length by 0.15 Å on both sides.", "film's_making": "The film is modelled by 8 cubic, periodic and stoichiometric cells of 162 atoms, with no surface and no hydrogen of their own. A learned potential cooled each from a melt, at 30 K/ps from 1,900 to 700 K, at no pressure. Most compositions were cooled more slowly, but those like this one then tend to crystallise. r²SCAN relaxed the cells to zero pressure, though a cube keeps a shear stress of about 1 GPa, and aged them: it put a vacancy (neutral, and +2) or a proton at each O, or a hydride beside each metal atom, relaxed, undid that and relaxed again, and kept any form that was over 0.04 eV lower with no O–O or metal–metal bond. A wider search can still find lower ones. A sputtered or ALD film isn't made so, and its structure may differ.", "known_errors": "At 14 sites of seven such defects in two compositions, r²SCAN's search was repeated with about twice the starts and paths. Two, of F and Cl in an O's place, found lower starts and hadn't ended. Of the others' 14 lowest barriers, eight stayed within 0.05 eV, and six fell, by 3 to 23%, so a lower hop is often missed. Converged again in cells four times as large, in r²SCAN at the lower cutoff, 13 barriers moved by 0.06 eV (root mean square; 4% of their mean), and one of them by about 20%. Another, which moves 26 atoms, didn't converge there. At the same structures, 94 r²SCAN barriers, none of them O₂'s, differed in VASP by 0.05 eV (root mean square; 4% of their mean), and the oxide ion's by 9%. Against the RPA at the same structures, 131 barriers of F, Cl, N₂ and the oxide ion differed by 8% in r²SCAN, 4% in HSE06, 5% in DD-PBE0 and 14% in HISS (root mean squares, over their mean of 1.3 eV). These defects' prefactors weren't tested, and nor was the harmonic approximation.", "lab_check": "We know of no measured barrier or rate that is surely this defect's, so these values are unchecked.", "cell": {"atoms": "In18 Ga18 Zn36 O90", "side_Å": 12.73, "film's_density_g/cm³": 5.67}, "site": "cell 8, site 79 (Ga2Zn), an O that was chosen at random, apart from its cell's others", "charges": [{"charge": "+1", "start": {"it_is": "a fluoride ion", "its_anions": [{"atom": "F", "its_metals_(and_how_many_O_each_has)": "Ga at 1.87 Å (3 O), Zn at 2.07 Å (3 O)", "Bader_charge_e": -0.79}]}, "search": "18 relaxations at neighbouring places, 15 NEBs and 14 saddles, some of which may be the same", "hops": [{"hop": "F moves to another place", "its_move_Å": 3.99, "its_metals": {"kept": "none", "lost": "GaZn", "gained": "GaZn"}, "from_its_site_at_the_start_and_the_end_Å": [0.8, 4.5], "an_O_ends_within_1_Å_of_where_it_was": false, "saddles_on_the_way": 1, "film's_change": {"furthest_move": "F by 3.99 Å", "move_over_0.5_Å": "1 F, 1 Ga and 1 O", "bonds_made": "1 Ga–O"}, "saddle": {"its_unstable_mode_moves_most": "F", "its_anions": [{"atom": "F", "its_metals_(and_how_many_O_each_has)": "Ga at 2.02 Å (4 O), Zn at 2.05 Å (3 O), Ga at 2.21 Å (5 O)", "Bader_charge_e": -0.81}], "atoms_within_3.5_Å_of_the_moving_F_xyz": "F 0.00 0.00 0.00; Ga 1.21 -1.60 0.25; Zn -1.78 0.92 -0.46; Ga 0.46 1.01 1.91; O -0.87 2.08 0.81; O 1.43 -0.61 1.90; O 0.03 -2.31 -1.05; O 2.36 -1.07 -1.07; O -2.52 -0.67 -1.18; O 1.66 2.25 1.06; Ga -1.77 -2.34 -0.98; Ga 0.52 3.21 -0.02; Zn 0.82 -1.81 -2.71", "imaginary_wavenumber_cm⁻¹": 78}, "end": {"it_is": "a fluoride ion", "its_anions": [{"atom": "F", "its_metals_(and_how_many_O_each_has)": "Ga at 2.06 Å (4 O), Zn at 2.10 Å (4 O)", "Bader_charge_e": -0.82}]}, "end_over_the_start_eV": {"r²SCAN": 1.73, "HSE06": 1.94, "DD-PBE0": 1.96, "HISS": 2.09, "HSE06, relaxed": 1.94}, "barrier_eV": {"r²SCAN": 2.17, "HSE06": 2.34, "DD-PBE0": 2.35, "HISS": 2.47, "HSE06, relaxed": 2.35}, "barrier's_range_across_methods": {"eV": 0.3, "percent_of_their_mean": 13}, "zero-point_change_eV": -0.01, "rates": {"100 °C": {"prefactor_THz": 0.98, "log10_of_the_rate_per_second": {"r²SCAN": -17.3, "HSE06": -19.6, "DD-PBE0": -19.8, "HISS": -21.3, "HSE06, relaxed": -19.7}, "range_in_decades": 4.0}, "250 °C": {"prefactor_THz": 0.92, "log10_of_the_rate_per_second": {"r²SCAN": -8.9, "HSE06": -10.6, "DD-PBE0": -10.7, "HISS": -11.8, "HSE06, relaxed": -10.6}, "range_in_decades": 2.9}, "400 °C": {"prefactor_THz": 0.89, "log10_of_the_rate_per_second": {"r²SCAN": -4.3, "HSE06": -5.6, "DD-PBE0": -5.7, "HISS": -6.5, "HSE06, relaxed": -5.6}, "range_in_decades": 2.2}}}], "barriers_of_the_other_hops_that_were_found,_in_r²SCAN_at_the_lower_cutoff_eV": [2.25, 2.32, 2.34, 2.49, 2.88]}], "note_on_the_runs": "A run of rough relaxations has up to four, with the time of all and the steps of the longest.", "run_times": ["rough r²SCAN relaxations of a search, in our DFT code, 5 runs (162 atoms): 507 to 1,646 s each on 4 vCPUs (AMD EPYC, Intel Xeon).", "rough r²SCAN bands, with their saddles and descents, in our DFT code, 15 runs (162 atoms): 193 to 7,446 s each on 4 vCPUs (AMD EPYC, Intel Xeon).", "r²SCAN saddle search and single point, in our DFT code (162 atoms): 450 s on 8 vCPUs (Intel Xeon).", "single points in HSE06, DD-PBE0, HISS, with the search for lower states, in our DFT code (162 atoms): 1,411 s on 16 vCPUs (Intel Xeon).", "HSE06 saddle search and single point, in our DFT code (162 atoms): 27 s on one H100.", "r²SCAN relaxation and single point, in our DFT code (162 atoms): 312 s on 8 vCPUs (Intel Xeon).", "single points in HSE06, DD-PBE0, HISS, with the search for lower states, in our DFT code (162 atoms): 46 s on one H100.", "HSE06 relaxation and single point, in our DFT code (162 atoms): 40 s on one H100.", "the whole cell's rough r²SCAN force constants, by finite differences, in our DFT code, 2 runs (162 atoms): 192 to 213 s each on one H100."]}